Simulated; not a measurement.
{"formula": "SrIn2N2", "space_group": "P6_3/mmc", "property": "phonon spectrum", "method": {"name": "harmonic phonons by finite displacements in r²SCAN", "program": "The DFT code for the forces and phonopy 4.13 for the interpolation, with our own scripts for the force constants and sums", "known_error": "In our tests of r²SCAN on insulators without moments, the highest optical frequency at Γ, without any longitudinal shift, was typically 1.3% from the measured one (91 crystals) and the entropy at 298 K 1.2% (62), with nine in ten within about 6 and 4%, but one soft polar mode was 30% too low."}, "notes": ["The force constants are from frozen waves at 4 distinct wavevectors, on a superlattice that is at least 7 Å across.", "The LO–TO splitting is from Born charges and ε∞ found by perturbation theory with r²SCAN.", "The optical frequencies at Γ are without the shift of the longitudinal modes.", "On a superlattice under 10 Å across the displacements may be off by 5% or more, since it has few of the long waves on which they rest.", "The sums over the modes are given whether or not the crystal survives to each temperature, and leave out anharmonicity and thermal expansion.", "An instability between the calculated wavevectors could be missed, as could a weak one to a uniform strain.", "The Debye temperature is that of a Debye spectrum with the same mean frequency, and can lie far from the usual one, which rests on the sound waves.", "The dispersion's lines are in the reciprocal axes of the conventional cell, and run from Γ up to the wave that doubles the primitive cell. A point with * is interpolated, which is least sure for the lowest branches, and can make a real mode imaginary. At ζ = 0 the longitudinal modes have their shift for that direction. On a superlattice under 10 Å across, a low mode with * can be off by half or more, as one was in our test of HfVGe."], "values": {"has_imaginary_modes": false, "highest_frequency_cm-1": 521, "optical_frequencies_at_gamma_cm-1": [39, 39, 65, 65, 73, 73, 111, 111, 112, 112, 112, 118, 189, 208, 240, 340, 368, 368, 369, 369, 387, 387, 388, 388, 494, 496, 499], "highest_longitudinal_frequency_at_gamma_cm-1": 515, "frequencies_at_zone_boundary_cm-1": {"A": [26, 26, 26, 26, 59, 59, 70, 70, 70, 70, 111, 111, 111, 111, 162, 162, 232, 232, 368, 368, 368, 368, 387, 387, 387, 387, 492, 492, 497, 497], "M": [104, 104, 105, 106, 108, 115, 118, 118, 127, 128, 160, 160, 171, 175, 187, 194, 219, 221, 369, 369, 379, 383, 394, 395, 406, 407, 479, 496, 508, 521], "L": [104, 104, 107, 107, 110, 110, 117, 117, 128, 128, 162, 162, 171, 171, 191, 191, 220, 220, 369, 369, 381, 381, 394, 394, 406, 406, 485, 485, 516, 516]}, "dispersion_cm-1": {"(ζ, 0, 0)": {"ζ = 0": [0, 0, 0, 39, 39, 65, 65, 73, 73, 111, 111, 112, 112, 112, 118, 189, 208, 240, 340, 368, 369, 369, 387, 387, 388, 388, 494, 496, 499, 515], "ζ = 1/4*": [66, 79, 84, 88, 92, 99, 100, 118, 118, 127, 128, 132, 148, 154, 171, 186, 196, 211, 354, 385, 385, 387, 392, 392, 404, 432, 444, 479, 493, 519], "ζ = 1/2": [104, 104, 105, 106, 108, 115, 118, 118, 127, 128, 160, 160, 171, 175, 187, 194, 219, 221, 369, 369, 379, 383, 394, 395, 406, 407, 479, 496, 508, 521]}, "(ζ, ζ, 0)": {"ζ = 0": [0, 0, 0, 39, 39, 65, 65, 73, 73, 111, 111, 112, 112, 112, 118, 189, 208, 240, 340, 368, 369, 369, 387, 387, 388, 388, 494, 496, 499, 515], "ζ = 1/3*": [109, 109, 110, 112, 126, 126, 139, 139, 146, 152, 159, 165, 177, 177, 188, 188, 198, 198, 371, 371, 376, 376, 445, 453, 454, 454, 460, 461, 461, 463], "ζ = 1/2": [104, 104, 105, 106, 108, 115, 118, 118, 127, 128, 160, 160, 171, 175, 187, 194, 219, 221, 369, 369, 379, 383, 394, 395, 406, 407, 479, 496, 508, 521]}, "(0, 0, ζ)": {"ζ = 0": [0, 0, 0, 39, 39, 65, 65, 73, 73, 111, 111, 112, 112, 112, 118, 189, 219, 240, 368, 368, 369, 369, 387, 387, 388, 388, 485, 494, 496, 499], "ζ = 1/4*": [14, 14, 30, 35, 35, 67, 67, 72, 72, 88, 111, 111, 112, 112, 140, 180, 225, 238, 368, 368, 368, 368, 387, 387, 387, 387, 487, 494, 497, 498], "ζ = 1/2": [26, 26, 26, 26, 59, 59, 70, 70, 70, 70, 111, 111, 111, 111, 162, 162, 232, 232, 368, 368, 368, 368, 387, 387, 387, 387, 492, 492, 497, 497]}}, "density_of_states": {"bin_width_cm-1": 40, "percent_of_modes": [0, 4, 21, 16, 12, 6, 0, 0, 1, 17, 9, 6, 8, 0]}, "mean_frequency_cm-1": 252, "mean_frequency_by_element_cm-1": {"Sr": 150, "In": 139, "N": 415}, "debye_temperature_of_the_mean_frequency_K": 483, "widest_gap_cm-1": 100, "branch_groups": [{"branches": 18, "range_cm-1": [0, 240], "kinetic_energy_percent": {"In": 65, "Sr": 33}}, {"branches": 12, "range_cm-1": [340, 521], "kinetic_energy_percent": {"N": 97}}], "zero_point_energy_meV_per_atom": 46.8, "vibrational_free_energy_meV_per_atom": {"50 K": 46, "100 K": 44, "200 K": 30, "298 K": 6, "600 K": -105, "1000 K": -310}, "vibrational_entropy_J_per_K_mol_atoms": {"50 K": 2.3, "100 K": 8.1, "200 K": 18.7, "298 K": 26.8, "600 K": 42.8, "1000 K": 55.3}, "isochoric_heat_capacity_J_per_K_mol_atoms": {"50 K": 5.3, "100 K": 11.8, "200 K": 18.6, "298 K": 21.5, "600 K": 24.0, "1000 K": 24.6}, "isochoric_specific_heat_at_298_K_J_per_g_K": 0.311, "mean_on_site_force_constant_N_per_m": {"Sr": 129, "In": 157, "N": 146}, "rms_displacement_along_one_axis_at_298_K_Å": {"Sr": 0.074, "In": 0.073, "N": 0.076}, "rms_displacement_along_one_axis_at_0_K_Å": {"Sr": 0.038, "In": 0.035, "N": 0.056}, "rms_displacement_by_axis_at_298_K_Å": {"Sr": {"c": 0.079, "perpendicular to c": 0.071}, "In": {"c": 0.068, "perpendicular to c": 0.075}, "N": {"c": 0.08, "perpendicular to c": 0.074}}}, "structure": {"cell": {"a": 3.51, "c": 16.485}, "sites": [["Sr", "2a", 0, 0, 0], ["In", "4f", "1/3", "2/3", 0.1652], ["N", "4f", "1/3", "2/3", 0.6019]], "relaxed_in": "r²SCAN", "starting_structure": "a guess, made by putting other elements into another crystal's structure, and relaxing or resizing it with learned potentials"}, "ground_state": {"method": "r²SCAN", "program": "dft", "energy_above_hull_meV_per_atom": 0, "magnetic_order": "none"}, "notes_on_the_results": {"notes": ["The zone's boundary is listed only where a wave doubles the cell. The softest mode there has 67% of its kinetic energy on In and 26% on Sr, and moves the atoms mostly perpendicular to c.", "The remaining notes are on the crystal's structure and ground state.", "At its size, the gap in r²SCAN is typically 20 to 40% too narrow, by our tests, and can be under half the real one."]}, "run_times": {"this_property": ["r²SCAN single point (10 atoms, 576 k-points): 24 s on 4 vCPUs (AMD EPYC).", "r²SCAN single point, 20 runs: from 22 s (10 atoms, 576 k-points) to 56 s (20 atoms, 288 k-points) on 16 vCPUs (AMD EPYC), summing to 12 min.", "r²SCAN DFPT permittivity and Born charges with their ground state (10 atoms, 363 k-points, further k-points of its own for the field's response): 22 s on 16 vCPUs (AMD EPYC).", "phonopy, phonon spectrum and thermal properties from given force constants (10 atoms): 2 s on 4 vCPUs (AMD EPYC).", "phonopy, phonon density of states from given force constants (10 atoms): 2 s on 4 vCPUs (AMD EPYC).", "phonopy, phonon dispersion from given force constants (10 atoms): 2 s on 4 vCPUs (AMD EPYC).", "Together these used 3.4 vCPU-hours."]}}